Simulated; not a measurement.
{"material": "I-42m Cu₂WS₄(001) on P-3m1 Ag₂BaS₂(0001)", "family": "junctions of semiconductors and insulators", "design": {"substrate": "Ag2BaS2", "film": "Cu2WS4", "fit": 1}, "method": "One abrupt interface between two stoichiometric slabs in vacuum, at 0 K, with the film strained to the substrate. Indices are on the axes of each space group's standard setting. Each crystal was relaxed beforehand in r²SCAN+rVV10 in VASP. The learned potential PET-MAD ranked its faces and endings, and with D3 chose the arrangement, and but for magnetic metals and some other magnets set the film's thinning and inner displacements and each slab's far face, which DFT holds as they are. r²SCAN+rVV10 in our DFT code (PAW, 480 eV, dipole correction) relaxed up to 6 Å on each side of the interface, and the same atoms of each slab alone, for up to three pairs of endings. The values are those of the pair with the highest work of separation less the cost of its two cuts, which is the potential's less what the bare slabs gain in DFT. Band edges are those of the unstrained bulk crystals in HSE06, plus any spin–orbit shift from r²SCAN in VASP, lined up by the atoms' potentials in each slab's middle, and followed to the interface along any field there.", "check_against_measurements": {"summary": "The valence offsets were compared with published measurements on 103 pairs, whatever face was measured, and the conduction offsets on 40, many of them derived from measured gaps. They were 0.91 and 0.93 eV off (root mean square). Half of the valence offsets were within 0.38 eV, but 19 missed by over 1 eV, and the worst by 3.9 eV. Sorted afterwards, those with a face that is said to be made neutral by a partly filled plane, or with a warning of a field, did no better than predicting no change, and those with a gap of over 6 eV were about 1.2 eV off. The work and the dipole are unchecked. About a fifth of the library was added after this comparison: most of its magnets, ordered alloys and semimetals, every crystal of over 24 atoms, and those with Pr, Nd or a noble gas.", "properties": {"valence offset": {"bar": "missed, with a mean error in a change of 0.92 eV, against a bar of 0.35 and 1.76 for predicting no change", "least_change_taken_as_resolved": "0.95 eV"}, "conduction offset": {"bar": "missed, with a mean error in a change of 0.70 eV, against a bar of 0.35 and 1.42 for predicting no change", "least_change_taken_as_resolved": "0.95 eV"}}}, "known_limit": "Our DFT code often warns that a k-mesh, which is shifted off Γ, lacks the crystal's symmetry. For 107 bulk crystals with that warning, the HSE06 gaps were within 0.1 eV of VASP's. Its effect on the slabs is untested.", "warnings": ["Nothing tests how far the two crystals would react in time, or whether this interface could be grown. Other faces, endings or oxygen contents can give very different values."], "substrate": {"formula": "Ag2BaS2", "space_group": "P-3m1", "lattice_lengths_A": [4.353, 4.353, 7.203], "face": "(0001)", "cells_in_the_ending": 1, "outer_planes_before_relaxing": "Ag, S at 0.9 Å, Ba at 2.7 Å", "on_the_relaxed_bare_face": "each element's outermost atom lies at a depth of 0.0 Å for Ag, 0.5 Å for S and 2.4 Å for Ba", "hse06_gap_eV": 1.99, "r2scan_rvv10_gap_without_spin_orbit_coupling_eV": 1.36, "spin_orbit_coupling_included": true, "bare_ionisation_energy_eV": 5.6, "bare_electron_affinity_eV": 3.61}, "film": {"formula": "Cu2WS4", "space_group": "I-42m", "lattice_lengths_A": [5.397, 5.397, 10.104], "face": "(001)", "cells_in_the_ending": 1, "outer_planes_before_relaxing": "S₂, Cu₂W at 1.3 Å, S₂ at 2.6 Å", "on_the_relaxed_bare_face": "each element's outermost atom lies at a depth of 0.0 Å for S, 1.3 Å for Cu and 1.3 Å for W", "note": "The lattice lengths are the unstrained crystal's, and the bare levels the strained film's.", "hse06_gap_eV": 2.3, "r2scan_rvv10_gap_without_spin_orbit_coupling_eV": 1.61, "spin_orbit_coupling_included": true, "bare_ionisation_energy_eV": 6.37, "bare_electron_affinity_eV": 4.07}, "fit": "3 cells of Cu₂WS₄(001) on 5 of Ag₂BaS₂(0001), with [1-10] along [1-100], in 82.0 Å² and 184 atoms; the film is strained by −1.2% and −5.0% in the plane and +4.0% along its normal", "values": {"valence_offset_eV": -1.01, "conduction_offset_eV": -0.7, "work_of_separation_J_per_m2": 0.5, "shortest_distance_across_A": 2.6, "interface_dipole_eV": -0.24, "alignment": "staggered (type II), with the lower conduction edge in Cu₂WS₄ and the higher valence edge in Ag₂BaS₂"}, "standard_errors": {}, "definitions": {"valence_offset_eV": "The film's valence edge less the substrate's.", "conduction_offset_eV": "The film's conduction edge less the substrate's.", "work_of_separation_J_per_m2": "The energy to part the interface into two relaxed slabs, with the film still strained.", "shortest_distance_across_A": "The shortest distance between an atom of the substrate and one of the film.", "interface_dipole_eV": "How far joining raises the film's levels against the substrate's, from where a common vacuum level puts them."}, "search": ["the learned potential PET-MAD, with D3's dispersion, relaxed 32 placings, and has a work of separation of 0.59 J/m² for this one", "Ag₂BaS₂ ends, before relaxing and in one cell of its face, in Ag, S at 0.9 Å, Ba at 2.7 Å", "Cu₂WS₄ ends, before relaxing and in one cell of its face, in S₂, Cu₂W at 1.3 Å, S₂ at 2.6 Å"], "other_endings": [], "bonding": "shortest distance across 2.60 Å (S–Ag, the film's atom first); contacts within 1.17 times their covalent radii and 0.7 Å of both atoms' shortest: S–Ag 4.9 per nm² at 2.60–2.83 Å", "structure": {"cell_A": [[0.0, 7.539, 0.0], [-10.882, -3.769, 0.0], [0.0, 0.0, 61.44]], "symbols": "Ag S Ba S Ag Ag S Ba S Ag Ag S Ba S Ag Ag S Ba S Ag Ag S Ba S Ag Ag S Ba S Ag Ag S Ba S Ag Ag S Ba S Ag Ag S Ba S Ag Ag S Ba S Ag Ag S Ba S Ag Ag S Ba S Ag Ag S Ba S Ag Ag S Ba S Ag Ag S Ba S Ag Ag S Ba S Ag Ag S Ba S Ag Ag S Ba S Ag Ag S Ba S Ag Ag S Ba S Ag S S Cu Cu W S S S S Cu Cu W S S S S Cu Cu W S S S S Cu Cu W S S S S Cu Cu W S S S S Cu Cu W S S S S Cu Cu W S S S S Cu Cu W S S S S Cu Cu W S S S S Cu Cu W S S S S Cu Cu W S S S S Cu Cu W S S", "substrate_atoms": 100, "positions_from_the_learned_potential_A": [[-6.53, 1.26, 6.93], [-8.7, 2.51, 7.41], [-8.7, 0.0, 9.34], [-6.53, 1.26, 11.18], [-8.71, 2.51, 12.06], [-6.53, 1.26, 13.84], [-8.71, 2.51, 14.71], [-8.71, 0.0, 16.55], [-6.53, 1.26, 18.4], [-8.71, 2.51, 19.27], [-6.53, 1.26, 21.05], [-8.71, 2.51, 21.91], [-8.71, 0.0, 23.76], [-6.53, 1.26, 25.6], [-8.71, 2.51, 26.47], [-6.53, 1.26, 28.25], [-8.7, 2.51, 29.1], [-8.71, -0.01, 31.0], [-6.55, 1.26, 32.82], [-8.72, 2.49, 33.52], [-2.17, 1.26, 6.93], [-4.35, 2.51, 7.41], [-4.35, 0.0, 9.34], [-2.17, 1.26, 11.18], [-4.35, 2.51, 12.06], [-2.18, 1.26, 13.84], [-4.35, 2.51, 14.71], [-4.35, 0.0, 16.55], [-2.18, 1.26, 18.4], [-4.35, 2.51, 19.27], [-2.18, 1.26, 21.05], [-4.35, 2.51, 21.91], [-4.35, 0.0, 23.76], [-2.18, 1.26, 25.6], [-4.35, 2.51, 26.47], [-2.18, 1.26, 28.25], [-4.35, 2.51, 29.1], [-4.35, 0.01, 31.01], [-2.17, 1.26, 32.82], [-4.36, 2.54, 33.61], [-4.35, 5.02, 6.93], [-6.53, -1.26, 7.41], [-6.53, 3.77, 9.34], [-4.35, 5.02, 11.18], [-6.53, -1.26, 12.06], [-4.35, 5.03, 13.84], [-6.53, -1.26, 14.71], [-6.53, 3.77, 16.55], [-4.35, 5.03, 18.4], [-6.53, -1.26, 19.27], [-4.35, 5.03, 21.05], [-6.53, -1.26, 21.91], [-6.53, 3.77, 23.76], [-4.35, 5.03, 25.6], [-6.53, -1.26, 26.47], [-4.35, 5.03, 28.25], [-6.53, -1.26, 29.1], [-6.52, 3.76, 31.01], [-4.34, 5.03, 32.82], [-6.54, -1.27, 33.5], [-8.7, -2.51, 6.93], [-10.88, -1.26, 7.41], [-10.88, 3.77, 9.34], [-8.7, -2.51, 11.18], [0.0, 2.51, 12.06], [-8.71, -2.51, 13.84], [0.0, 2.51, 14.71], [0.0, 0.0, 16.55], [-8.71, -2.51, 18.4], [0.0, 2.51, 19.27], [-8.71, -2.51, 21.05], [0.0, 2.51, 21.91], [0.0, 0.0, 23.76], [-8.71, -2.51, 25.6], [0.0, 2.51, 26.47], [-8.71, -2.51, 28.25], [-0.0, 2.51, 29.1], [-10.88, 3.76, 31.0], [-8.68, -2.53, 32.82], [-10.86, -1.27, 33.53], [-10.88, 1.26, 6.93], [-2.17, 6.28, 7.41], [-2.17, 3.77, 9.34], [-10.88, 1.26, 11.18], [-2.18, 6.28, 12.06], [0.0, 5.03, 13.84], [-2.18, 6.28, 14.71], [-2.18, 3.77, 16.55], [0.0, 5.03, 18.4], [-2.18, 6.28, 19.27], [0.0, 5.03, 21.05], [-2.18, 6.28, 21.91], [-2.18, 3.77, 23.76], [0.0, 5.03, 25.6], [-2.18, 6.28, 26.47], [0.0, 5.03, 28.25], [-2.18, 6.28, 29.1], [-2.18, 3.76, 31.0], [-0.02, 5.01, 32.82], [-2.17, 6.27, 33.5], [-7.82, 4.8, 54.51], [-7.82, 1.2, 54.51], [-6.0, 1.12, 53.13], [-9.63, 1.11, 53.13], [-7.82, 3.0, 53.18], [-6.03, 3.0, 51.84], [-9.6, 3.0, 51.84], [-7.82, 1.03, 49.21], [-7.82, -2.56, 49.21], [-9.63, 1.12, 47.84], [-6.0, 1.11, 47.84], [-7.82, -0.77, 47.88], [-9.66, 3.0, 46.55], [-5.97, 3.0, 46.54], [-7.82, 4.8, 43.95], [-7.82, 1.21, 43.95], [-6.0, 1.12, 42.59], [-9.63, 1.11, 42.59], [-7.82, 3.0, 42.63], [-6.03, 3.0, 41.29], [-9.6, 3.0, 41.29], [-7.8, 1.02, 38.68], [-7.81, -2.56, 38.68], [-9.63, 1.12, 37.35], [-6.02, 1.13, 37.29], [-7.82, -0.77, 37.35], [-9.63, 3.0, 36.05], [-5.99, 3.01, 35.98], [-4.19, 1.03, 54.51], [-4.19, 4.97, 54.51], [-2.37, 4.89, 53.13], [-6.0, 4.88, 53.13], [-4.19, -0.77, 53.18], [-2.41, -0.77, 51.84], [-5.98, -0.77, 51.84], [-4.19, 4.8, 49.21], [-4.19, 1.21, 49.21], [-6.0, 4.89, 47.84], [-2.38, 4.88, 47.84], [-4.19, 3.0, 47.88], [-6.03, -0.77, 46.55], [-2.35, -0.76, 46.54], [-4.19, 1.03, 43.95], [-4.19, 4.98, 43.95], [-2.38, 4.89, 42.59], [-6.0, 4.88, 42.59], [-4.19, -0.77, 42.63], [-2.41, -0.77, 41.29], [-5.97, -0.76, 41.29], [-4.2, 4.77, 38.68], [-4.19, 1.2, 38.65], [-6.01, 4.88, 37.32], [-2.37, 4.87, 37.34], [-4.19, 3.0, 37.33], [-6.01, -0.78, 36.02], [-2.38, -0.78, 36.06], [-0.56, 4.8, 54.51], [-0.56, 1.2, 54.51], [-9.63, -2.65, 53.13], [-2.37, 1.11, 53.13], [-0.56, 3.0, 53.18], [-9.66, -0.77, 51.84], [-2.35, 3.0, 51.84], [-0.57, 1.03, 49.21], [-0.56, 4.98, 49.21], [-2.38, 1.12, 47.84], [-9.63, -2.65, 47.84], [-0.57, 6.77, 47.88], [-2.41, 3.0, 46.55], [-9.6, -0.76, 46.54], [-0.57, 4.8, 43.95], [-0.56, 1.21, 43.95], [-9.63, -2.65, 42.59], [-2.38, 1.11, 42.59], [-0.57, 3.0, 42.63], [-9.66, -0.77, 41.29], [-2.35, 3.0, 41.29], [-0.57, 1.03, 38.68], [-0.56, 4.99, 38.7], [-2.36, 1.14, 37.31], [-9.63, -2.65, 37.34], [-0.56, 6.77, 37.37], [-2.38, 3.02, 36.0], [-9.64, -0.75, 36.04]], "relaxed_positions_A": [[-6.53, 1.26, 6.93], [-8.7, 2.51, 7.41], [-8.7, 0.0, 9.34], [-6.53, 1.26, 11.18], [-8.71, 2.51, 12.06], [-6.53, 1.26, 13.84], [-8.71, 2.51, 14.71], [-8.71, 0.0, 16.55], [-6.53, 1.26, 18.4], [-8.71, 2.51, 19.27], [-6.53, 1.26, 21.05], [-8.71, 2.51, 21.91], [-8.71, 0.0, 23.76], [-6.53, 1.26, 25.6], [-8.71, 2.51, 26.47], [-6.53, 1.26, 28.25], [-8.71, 2.51, 29.12], [-8.71, -0.01, 30.97], [-6.56, 1.26, 32.87], [-8.73, 2.49, 33.51], [-2.17, 1.26, 6.93], [-4.35, 2.51, 7.41], [-4.35, 0.0, 9.34], [-2.17, 1.26, 11.18], [-4.35, 2.51, 12.06], [-2.18, 1.26, 13.84], [-4.35, 2.51, 14.71], [-4.35, 0.0, 16.55], [-2.18, 1.26, 18.4], [-4.35, 2.51, 19.27], [-2.18, 1.26, 21.05], [-4.35, 2.51, 21.91], [-4.35, 0.0, 23.76], [-2.18, 1.26, 25.6], [-4.35, 2.51, 26.47], [-2.18, 1.26, 28.25], [-4.35, 2.51, 29.12], [-4.35, -0.0, 30.98], [-2.17, 1.26, 32.88], [-4.37, 2.51, 33.45], [-4.35, 5.02, 6.93], [-6.53, -1.26, 7.41], [-6.53, 3.77, 9.34], [-4.35, 5.02, 11.18], [-6.53, -1.26, 12.06], [-4.35, 5.03, 13.84], [-6.53, -1.26, 14.71], [-6.53, 3.77, 16.55], [-4.35, 5.03, 18.4], [-6.53, -1.26, 19.27], [-4.35, 5.03, 21.05], [-6.53, -1.26, 21.91], [-6.53, 3.77, 23.76], [-4.35, 5.03, 25.6], [-6.53, -1.26, 26.47], [-4.35, 5.03, 28.25], [-6.53, -1.26, 29.12], [-6.53, 3.76, 30.96], [-4.35, 5.02, 32.88], [-6.55, -1.29, 33.48], [-8.7, -2.51, 6.93], [-10.88, -1.26, 7.41], [-10.88, 3.77, 9.34], [-8.7, -2.51, 11.18], [0.0, 2.51, 12.06], [-8.71, -2.51, 13.84], [0.0, 2.51, 14.71], [0.0, 0.0, 16.55], [-8.71, -2.51, 18.4], [0.0, 2.51, 19.27], [-8.71, -2.51, 21.05], [0.0, 2.51, 21.91], [0.0, 0.0, 23.76], [-8.71, -2.51, 25.6], [0.0, 2.51, 26.47], [-8.71, -2.51, 28.25], [-0.0, 2.51, 29.12], [-10.88, 3.77, 30.98], [-8.69, -2.52, 32.87], [-10.87, -1.28, 33.51], [-10.88, 1.26, 6.93], [-2.17, 6.28, 7.41], [-2.17, 3.77, 9.34], [-10.88, 1.26, 11.18], [-2.18, 6.28, 12.06], [0.0, 5.03, 13.84], [-2.18, 6.28, 14.71], [-2.18, 3.77, 16.55], [0.0, 5.03, 18.4], [-2.18, 6.28, 19.27], [0.0, 5.03, 21.05], [-2.18, 6.28, 21.91], [-2.18, 3.77, 23.76], [0.0, 5.03, 25.6], [-2.18, 6.28, 26.47], [0.0, 5.03, 28.25], [-2.18, 6.28, 29.12], [-2.18, 3.76, 30.97], [-0.02, 5.01, 32.87], [-2.16, 6.25, 33.49], [-7.81, 4.8, 54.41], [-7.81, 1.21, 54.41], [-5.99, 1.13, 53.04], [-9.62, 1.12, 53.03], [-7.81, 3.01, 53.09], [-6.03, 3.01, 51.74], [-9.6, 3.01, 51.75], [-7.81, 1.03, 49.11], [-7.81, -2.56, 49.11], [-9.62, 1.13, 47.75], [-5.99, 1.12, 47.75], [-7.81, -0.76, 47.78], [-9.65, 3.01, 46.45], [-5.97, 3.01, 46.45], [-7.81, 4.8, 43.86], [-7.81, 1.21, 43.86], [-5.99, 1.13, 42.49], [-9.62, 1.12, 42.49], [-7.81, 3.01, 42.53], [-6.02, 3.01, 41.19], [-9.59, 3.01, 41.19], [-7.79, 1.04, 38.64], [-7.81, -2.55, 38.65], [-9.63, 1.12, 37.31], [-6.0, 1.14, 37.24], [-7.81, -0.76, 37.32], [-9.64, 3.0, 36.01], [-5.96, 3.03, 35.96], [-4.18, 1.03, 54.41], [-4.18, 4.98, 54.41], [-2.36, 4.9, 53.04], [-5.99, 4.89, 53.03], [-4.18, -0.76, 53.09], [-2.4, -0.76, 51.74], [-5.97, -0.76, 51.75], [-4.18, 4.8, 49.11], [-4.18, 1.21, 49.11], [-5.99, 4.9, 47.75], [-2.37, 4.89, 47.75], [-4.18, 3.01, 47.78], [-6.02, -0.76, 46.45], [-2.34, -0.76, 46.45], [-4.18, 1.03, 43.86], [-4.18, 4.98, 43.86], [-2.37, 4.9, 42.49], [-5.99, 4.89, 42.49], [-4.18, -0.76, 42.53], [-2.4, -0.76, 41.19], [-5.97, -0.76, 41.19], [-4.19, 4.79, 38.67], [-4.19, 1.2, 38.62], [-6.0, 4.89, 37.3], [-2.36, 4.89, 37.35], [-4.18, 3.02, 37.32], [-6.0, -0.78, 35.99], [-2.36, -0.78, 36.03], [-0.55, 4.8, 54.41], [-0.55, 1.21, 54.41], [-9.62, -2.64, 53.04], [-2.36, 1.12, 53.03], [-0.55, 3.01, 53.09], [-9.65, -0.76, 51.74], [-2.34, 3.01, 51.75], [-0.56, 1.03, 49.11], [-0.55, 4.98, 49.11], [-2.37, 1.13, 47.75], [-9.62, -2.65, 47.75], [-0.56, 6.78, 47.78], [-2.4, 3.01, 46.45], [-9.59, -0.76, 46.45], [-0.56, 4.8, 43.86], [-0.55, 1.21, 43.86], [-9.62, -2.64, 42.49], [-2.37, 1.12, 42.49], [-0.56, 3.01, 42.53], [-9.65, -0.76, 41.19], [-2.34, 3.01, 41.19], [-0.55, 1.05, 38.65], [-0.54, 4.99, 38.69], [-2.35, 1.14, 37.27], [-9.62, -2.64, 37.29], [-0.55, 6.78, 37.35], [-2.37, 3.04, 36.0], [-9.62, -0.76, 36.0]], "largest_force_eV_per_A": 0.034}, "notes_on_the_results": {"warnings": ["In the slab of Cu₂WS₄, the elements' potentials have shifted from the bulk's by amounts that differ by 0.41 eV, and their mean places its edges."]}, "run_times": ["structure search with the learned potential PET-MAD and D3 (184 atoms): 272 s on 16 vCPUs (AMD EPYC).", "r²SCAN+rVV10 potentials and edges of a bulk crystal in our DFT code, 2 runs (5 to 7 atoms): 6 to 9 s each on 16 vCPUs (AMD EPYC).", "HSE06 band edges of a bulk crystal in our DFT code, 2 runs (5 to 7 atoms): 7 to 12 s each on 16 vCPUs (AMD EPYC).", "r²SCAN+rVV10 relaxation of a slab in our DFT code, 3 runs (84 to 184 atoms): 28 to 1,170 s each on 16 vCPUs (AMD EPYC, Intel Xeon).", "r²SCAN+rVV10 single point of a slab in our DFT code, 3 runs (84 to 184 atoms): 35 to 307 s each on 16 vCPUs (AMD EPYC, Intel Xeon)."]}